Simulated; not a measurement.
{"material": "P4₂/nmc HfO₂(001) on P2₁/m Zn₃Mo₂O₉(10-2)", "family": "junctions of semiconductors and insulators", "design": {"substrate": "Zn3Mo2O9", "film": "HfO2 P4_2/nmc", "fit": 1}, "method": "One abrupt interface between two stoichiometric slabs in vacuum, at 0 K, with the film strained to the substrate. Indices are on the axes of each space group's standard setting. Each crystal was relaxed beforehand in r²SCAN+rVV10 in VASP. The learned potential PET-MAD ranked its faces and endings, and with D3 chose the arrangement, and but for magnetic metals and some other magnets set the film's thinning and inner displacements and each slab's far face, which DFT holds as they are. r²SCAN+rVV10 in our DFT code (PAW, 480 eV, dipole correction) relaxed up to 6 Å on each side of the interface, and the same atoms of each slab alone, for up to three pairs of endings. The values are those of the pair with the highest work of separation less the cost of its two cuts, which is the potential's less what the bare slabs gain in DFT. Band edges are those of the unstrained bulk crystals in HSE06, plus any spin–orbit shift from r²SCAN in VASP, lined up by the atoms' potentials in each slab's middle, and followed to the interface along any field there.", "check_against_measurements": {"summary": "The valence offsets were compared with published measurements on 103 pairs, whatever face was measured, and the conduction offsets on 40, many of them derived from measured gaps. They were 0.91 and 0.93 eV off (root mean square). Half of the valence offsets were within 0.38 eV, but 19 missed by over 1 eV, and the worst by 3.9 eV. Sorted afterwards, those with a face that is said to be made neutral by a partly filled plane, or with a warning of a field, did no better than predicting no change, and those with a gap of over 6 eV were about 1.2 eV off. The work and the dipole are unchecked. About a fifth of the library was added after this comparison: most of its magnets, ordered alloys and semimetals, every crystal of over 24 atoms, and those with Pr, Nd or a noble gas.", "properties": {"valence offset": {"bar": "missed, with a mean error in a change of 0.92 eV, against a bar of 0.35 and 1.76 for predicting no change", "least_change_taken_as_resolved": "0.95 eV"}, "conduction offset": {"bar": "missed, with a mean error in a change of 0.70 eV, against a bar of 0.35 and 1.42 for predicting no change", "least_change_taken_as_resolved": "0.95 eV"}}}, "warnings": ["Only those faces of Zn₃Mo₂O₉ that have small cells were tried, so it may have one of lower energy.", "Nothing tests how far the two crystals would react in time, or whether this interface could be grown. Other faces, endings or oxygen contents can give very different values."], "caution": "Some of these results are doubtful; see the notes after them.", "substrate": {"formula": "Zn3Mo2O9", "space_group": "P2_1/m", "lattice_lengths_A": [7.721, 7.091, 8.348], "face": "(10-2)", "cells_in_the_ending": 1, "outer_planes_before_relaxing": "O₃, Zn at 0.4 Å, MoO at 1.1 Å, MoO₅ at 1.7 Å (the cut goes through a plane of ZnO₆, and leaves it partly filled, with O₃)", "on_the_relaxed_bare_face": "each element's outermost atom lies at a depth of 0.0 Å for O, 0.4 Å for Zn and 0.8 Å for Mo", "hse06_gap_eV": 4.4, "r2scan_rvv10_gap_without_spin_orbit_coupling_eV": 3.17, "spin_orbit_coupling_included": true, "bare_ionisation_energy_eV": 7.97, "bare_electron_affinity_eV": 3.56}, "film": {"formula": "HfO2", "space_group": "P4_2/nmc", "lattice_lengths_A": [3.564, 3.564, 5.152], "face": "(001)", "cells_in_the_ending": 1, "outer_planes_before_relaxing": "O, Hf at 1.0 Å, O at 2.1 Å, O at 2.6 Å", "on_the_relaxed_bare_face": "each element's outermost atom lies at a depth of 0.0 Å for O and 0.9 Å for Hf", "note": "The lattice lengths are the unstrained crystal's, and the bare levels the strained film's.", "hse06_gap_eV": 6.3, "r2scan_rvv10_gap_without_spin_orbit_coupling_eV": 5.16, "spin_orbit_coupling_included": true, "bare_ionisation_energy_eV": 8.96, "bare_electron_affinity_eV": 2.66}, "fit": "8 cells of HfO₂(001) on 1 of Zn₃Mo₂O₉(10-2), with [100] along [010], in 97.7 Å² and 308 atoms; the film is strained by −0.5% and −3.3% in the plane and +1.1% along its normal", "values": {"valence_offset_eV": -0.59, "conduction_offset_eV": 1.31, "work_of_separation_J_per_m2": 1.32, "shortest_distance_across_A": 1.94, "interface_dipole_eV": 0.41, "alignment": "straddling (type I), with the lower conduction edge in Zn₃Mo₂O₉ and the higher valence edge in Zn₃Mo₂O₉"}, "standard_errors": {}, "definitions": {"valence_offset_eV": "The film's valence edge less the substrate's.", "conduction_offset_eV": "The film's conduction edge less the substrate's.", "work_of_separation_J_per_m2": "The energy to part the interface into two relaxed slabs, with the film still strained.", "shortest_distance_across_A": "The shortest distance between an atom of the substrate and one of the film.", "interface_dipole_eV": "How far joining raises the film's levels against the substrate's, from where a common vacuum level puts them."}, "search": ["the learned potential PET-MAD, with D3's dispersion, relaxed 32 placings, and has a work of separation of 1.25 J/m² for this one", "Zn₃Mo₂O₉ ends, before relaxing and in one cell of its face, in O₃, Zn at 0.4 Å, MoO at 1.1 Å, MoO₅ at 1.7 Å (the cut goes through a plane of ZnO₆, and leaves it partly filled, with O₃)", "HfO₂ ends, before relaxing and in one cell of its face, in O, Hf at 1.0 Å, O at 2.1 Å, O at 2.6 Å"], "other_endings": [], "bonding": "shortest distance across 1.94 Å (O–Zn, the film's atom first); contacts within 1.17 times their covalent radii and 0.7 Å of both atoms' shortest: O–Zn 4.1 per nm² at 1.94–2.18 Å, O–Mo 2.0 per nm² at 2.11–2.16 Å, Hf–O 7.2 per nm² at 2.19–2.42 Å", "structure": {"cell_A": [[7.091, 0.0, 0.0], [0.0, 13.782, 0.0], [0.0, 0.0, 53.76]], "symbols": "O O O Zn Mo O Mo O O O O O Zn Zn Zn Zn O O O O O Mo O Mo Zn O O O O O O Zn Mo O Mo O O O O O Zn Zn Zn Zn O O O O O Mo O Mo Zn O O O O O O Zn Mo O Mo O O O O O Zn Zn Zn Zn O O O O O Mo O Mo Zn O O O O O O Zn Mo O Mo O O O O O Zn Zn Zn Zn O O O O O Mo O Mo Zn O O O O O O Zn Mo O Mo O O O O O Zn Zn Zn Zn O O O O O Mo O Mo Zn O O O O Hf O O Hf O O Hf O O Hf O O Hf O O Hf O O Hf O O Hf O O Hf O O Hf O O Hf O O Hf O O Hf O O Hf O O Hf O O Hf O O Hf O O Hf O O Hf O O Hf O O Hf O O Hf O O Hf O O Hf O O Hf O O Hf O O Hf O O Hf O O Hf O O Hf O O Hf O O Hf O O Hf O O Hf O O Hf O O Hf O O Hf O O Hf O O Hf O O Hf O O Hf O O Hf O O Hf O O Hf O O Hf O O Hf O O Hf O O Hf O O Hf O O Hf O O Hf O O Hf O O Hf O O Hf O O Hf O O Hf O", "substrate_atoms": 140, "positions_from_the_learned_potential_A": [[1.78, 5.53, 7.36], [0.22, 9.21, 7.41], [3.32, 9.2, 7.41], [5.31, 9.26, 7.84], [1.77, 9.64, 8.2], [1.77, 11.38, 8.41], [1.77, 4.7, 8.82], [5.31, 10.93, 8.79], [5.32, 7.66, 8.93], [1.77, 0.93, 9.04], [0.22, 3.72, 8.93], [3.33, 3.72, 8.94], [5.32, 3.9, 9.39], [3.45, 1.57, 9.52], [0.09, 1.56, 9.52], [1.77, 12.88, 9.63], [6.75, 13.19, 9.84], [3.89, 13.2, 9.84], [5.32, 2.02, 9.85], [1.77, 8.94, 9.82], [1.77, 5.91, 10.1], [5.32, 12.17, 10.04], [5.32, 5.36, 10.61], [5.32, 7.13, 10.6], [1.77, 7.54, 11.16], [1.77, 11.95, 11.39], [6.75, 7.73, 11.45], [3.89, 7.73, 11.45], [0.32, 1.89, 11.61], [3.23, 1.89, 11.61], [5.31, 11.39, 11.62], [5.32, 2.0, 11.83], [1.77, 2.42, 12.48], [1.77, 4.17, 12.53], [1.77, 11.23, 12.98], [5.32, 3.55, 13.01], [5.32, 0.52, 13.07], [1.77, 7.42, 13.14], [0.34, 10.19, 13.2], [3.2, 10.19, 13.2], [5.32, 10.49, 13.34], [3.55, 8.04, 13.59], [0.0, 8.04, 13.59], [1.77, 5.6, 13.83], [6.75, 5.89, 13.97], [3.89, 5.89, 13.97], [5.32, 8.66, 14.04], [1.77, 1.79, 14.11], [1.77, 12.53, 14.16], [5.32, 4.86, 14.19], [5.32, 11.92, 14.67], [5.32, 13.68, 14.71], [1.77, 0.28, 15.35], [1.77, 4.67, 15.54], [6.75, 0.47, 15.6], [3.89, 0.47, 15.6], [0.34, 8.34, 15.73], [3.21, 8.34, 15.73], [5.32, 4.14, 15.79], [5.32, 8.53, 15.98], [1.77, 8.91, 16.62], [1.77, 10.67, 16.66], [1.77, 3.95, 17.14], [5.32, 10.06, 17.17], [5.32, 7.02, 17.22], [1.77, 0.15, 17.29], [0.34, 2.92, 17.36], [3.2, 2.92, 17.36], [5.32, 3.21, 17.5], [3.55, 0.77, 17.74], [0.0, 0.77, 17.74], [1.77, 12.11, 17.99], [6.75, 12.4, 18.13], [3.89, 12.4, 18.13], [5.32, 1.39, 18.19], [1.77, 8.29, 18.26], [1.77, 5.26, 18.32], [5.32, 11.36, 18.35], [5.32, 4.65, 18.82], [5.32, 6.41, 18.87], [1.77, 6.79, 19.5], [1.77, 11.18, 19.69], [6.75, 6.98, 19.76], [3.89, 6.98, 19.76], [0.34, 1.06, 19.89], [3.21, 1.06, 19.89], [5.32, 10.64, 19.95], [5.32, 1.26, 20.14], [1.77, 1.63, 20.77], [1.77, 3.4, 20.82], [1.77, 10.46, 21.3], [5.32, 2.79, 21.32], [5.32, 13.53, 21.38], [1.77, 6.66, 21.45], [0.34, 9.43, 21.52], [3.2, 9.43, 21.52], [5.32, 9.72, 21.65], [3.55, 7.27, 21.9], [0.0, 7.27, 21.9], [1.77, 4.83, 22.14], [6.75, 5.12, 22.28], [3.89, 5.12, 22.28], [5.32, 7.89, 22.35], [1.77, 1.02, 22.42], [1.77, 11.76, 22.48], [5.31, 4.08, 22.48], [5.25, 11.16, 22.96], [5.29, 12.93, 23.04], [1.74, 13.3, 23.75], [1.96, 3.53, 23.56], [6.74, 13.41, 23.93], [3.86, 13.51, 23.94], [0.38, 7.91, 23.89], [3.3, 7.75, 24.11], [5.28, 3.24, 24.01], [5.39, 7.89, 24.32], [1.81, 8.41, 24.82], [1.92, 10.16, 25.09], [1.94, 3.15, 25.26], [5.51, 9.47, 25.54], [5.58, 6.73, 25.93], [1.77, 13.25, 25.78], [0.5, 2.15, 25.59], [3.37, 2.21, 25.77], [5.46, 2.41, 25.75], [3.57, 0.14, 26.27], [0.21, 0.34, 26.48], [1.91, 11.45, 26.53], [6.99, 11.26, 27.17], [4.21, 11.8, 26.3], [5.39, 0.74, 26.76], [1.57, 7.69, 26.37], [1.96, 4.72, 26.0], [5.35, 10.6, 26.85], [6.04, 4.2, 26.29], [5.8, 5.6, 27.27], [2.31, 6.12, 27.3], [0.51, 5.73, 28.1], [4.01, 5.36, 27.9], [4.55, 9.73, 28.24], [0.28, 12.92, 46.4], [0.28, 11.19, 45.4], [5.6, 11.19, 44.46], [0.28, 12.92, 43.75], [5.6, 12.91, 42.77], [5.62, 11.19, 41.73], [0.31, 12.91, 41.17], [0.3, 11.19, 40.11], [5.62, 11.19, 39.08], [0.3, 12.91, 38.56], [5.62, 12.91, 37.53], [5.62, 11.19, 36.45], [0.3, 12.91, 35.98], [0.3, 11.19, 34.9], [5.62, 11.18, 33.88], [0.36, 12.89, 33.26], [5.5, 12.79, 32.42], [6.16, 11.13, 31.28], [1.1, 13.15, 30.28], [0.31, 11.39, 29.52], [5.44, 12.25, 28.95], [0.28, 9.47, 46.4], [0.28, 7.75, 45.4], [5.6, 7.75, 44.46], [0.28, 9.47, 43.75], [5.6, 9.47, 42.77], [5.62, 7.74, 41.73], [0.31, 9.47, 41.17], [0.3, 7.74, 40.11], [5.62, 7.74, 39.08], [0.3, 9.47, 38.56], [5.62, 9.47, 37.53], [5.62, 7.74, 36.45], [0.3, 9.47, 35.98], [0.3, 7.74, 34.9], [5.63, 7.74, 33.85], [0.31, 9.45, 33.28], [5.64, 9.44, 32.31], [5.92, 7.78, 31.2], [0.19, 9.44, 29.41], [0.51, 7.52, 29.56], [5.75, 7.23, 28.6], [0.28, 6.03, 46.4], [0.28, 4.3, 45.4], [5.6, 4.3, 44.46], [0.28, 6.02, 43.75], [5.6, 6.02, 42.77], [5.62, 4.3, 41.73], [0.31, 6.02, 41.17], [0.3, 4.3, 40.11], [5.62, 4.3, 39.08], [0.3, 6.02, 38.56], [5.62, 6.02, 37.53], [5.62, 4.3, 36.45], [0.3, 6.02, 35.98], [0.3, 4.3, 34.9], [5.62, 4.59, 33.99], [0.38, 6.06, 33.32], [5.64, 5.95, 32.32], [5.49, 4.15, 31.36], [0.43, 5.78, 30.77], [0.52, 4.1, 29.7], [5.86, 4.08, 28.8], [0.28, 2.58, 46.4], [0.28, 0.86, 45.4], [5.6, 0.86, 44.46], [0.28, 2.58, 43.75], [5.6, 2.58, 42.77], [5.62, 0.85, 41.73], [0.31, 2.58, 41.17], [0.3, 0.85, 40.11], [5.62, 0.85, 39.08], [0.3, 2.58, 38.56], [5.62, 2.58, 37.53], [5.62, 0.85, 36.45], [0.3, 2.58, 35.98], [0.3, 0.85, 34.9], [5.62, 0.74, 33.8], [0.13, 2.63, 33.36], [5.64, 2.25, 32.05], [5.84, 0.45, 31.09], [0.49, 2.44, 30.84], [1.86, 1.14, 29.49], [0.17, 0.98, 28.41], [3.82, 12.92, 46.4], [3.83, 11.19, 45.4], [2.06, 11.19, 44.46], [3.83, 12.92, 43.75], [2.05, 12.91, 42.77], [2.07, 11.19, 41.73], [3.85, 12.91, 41.17], [3.85, 11.19, 40.11], [2.08, 11.19, 39.08], [3.85, 12.91, 38.56], [2.08, 12.91, 37.53], [2.08, 11.19, 36.45], [3.85, 12.91, 35.98], [3.85, 11.19, 34.9], [2.08, 11.11, 33.85], [3.74, 12.94, 33.48], [2.09, 12.86, 32.13], [1.82, 10.97, 31.11], [3.88, 12.48, 31.1], [3.71, 11.19, 29.65], [2.15, 11.33, 28.45], [3.82, 9.47, 46.4], [3.83, 7.75, 45.4], [2.06, 7.75, 44.46], [3.83, 9.47, 43.75], [2.05, 9.47, 42.77], [2.07, 7.74, 41.73], [3.85, 9.47, 41.17], [3.85, 7.74, 40.11], [2.08, 7.74, 39.08], [3.85, 9.47, 38.56], [2.08, 9.47, 37.53], [2.08, 7.74, 36.45], [3.85, 9.47, 35.98], [3.85, 7.74, 34.9], [2.09, 7.8, 33.89], [3.91, 9.47, 33.37], [2.15, 9.45, 32.4], [1.83, 7.82, 31.27], [3.95, 9.49, 30.79], [4.17, 7.79, 29.65], [2.42, 7.5, 28.77], [3.82, 6.03, 46.4], [3.83, 4.3, 45.4], [2.06, 4.3, 44.46], [3.83, 6.02, 43.75], [2.05, 6.02, 42.77], [2.07, 4.3, 41.73], [3.85, 6.02, 41.17], [3.85, 4.3, 40.11], [2.08, 4.3, 39.08], [3.85, 6.02, 38.56], [2.08, 6.02, 37.53], [2.08, 4.3, 36.45], [3.85, 6.02, 35.98], [3.85, 4.3, 34.9], [2.08, 4.26, 33.86], [3.82, 6.09, 33.29], [2.09, 6.02, 32.24], [2.44, 4.2, 31.26], [3.99, 6.09, 30.67], [4.0, 4.14, 29.72], [2.19, 3.26, 28.87], [3.82, 2.58, 46.4], [3.83, 0.86, 45.4], [2.06, 0.86, 44.46], [3.83, 2.58, 43.75], [2.05, 2.58, 42.77], [2.07, 0.85, 41.73], [3.85, 2.58, 41.17], [3.85, 0.85, 40.11], [2.08, 0.85, 39.08], [3.85, 2.58, 38.56], [2.08, 2.58, 37.53], [2.08, 0.85, 36.45], [3.85, 2.58, 35.98], [3.85, 0.85, 34.9], [2.05, 1.03, 33.94], [3.97, 2.6, 33.24], [1.99, 2.59, 32.48], [2.56, 0.97, 31.43], [4.5, 2.2, 30.02], [5.3, 0.58, 28.98], [3.32, 0.33, 28.4]], "relaxed_positions_A": [[1.78, 5.53, 7.36], [0.22, 9.21, 7.41], [3.32, 9.2, 7.41], [5.31, 9.26, 7.84], [1.77, 9.64, 8.2], [1.77, 11.38, 8.41], [1.77, 4.7, 8.82], [5.31, 10.93, 8.79], [5.32, 7.66, 8.93], [1.77, 0.93, 9.04], [0.22, 3.72, 8.93], [3.33, 3.72, 8.94], [5.32, 3.9, 9.39], [3.45, 1.57, 9.52], [0.09, 1.56, 9.52], [1.77, 12.88, 9.63], [6.75, 13.19, 9.84], [3.89, 13.2, 9.84], [5.32, 2.02, 9.85], [1.77, 8.94, 9.82], [1.77, 5.91, 10.1], [5.32, 12.17, 10.04], [5.32, 5.36, 10.61], [5.32, 7.13, 10.6], [1.77, 7.54, 11.16], [1.77, 11.95, 11.39], [6.75, 7.73, 11.45], [3.89, 7.73, 11.45], [0.32, 1.89, 11.61], [3.23, 1.89, 11.61], [5.31, 11.39, 11.62], [5.32, 2.0, 11.83], [1.77, 2.42, 12.48], [1.77, 4.17, 12.53], [1.77, 11.23, 12.98], [5.32, 3.55, 13.01], [5.32, 0.52, 13.07], [1.77, 7.42, 13.14], [0.34, 10.19, 13.2], [3.2, 10.19, 13.2], [5.32, 10.49, 13.34], [3.55, 8.04, 13.59], [0.0, 8.04, 13.59], [1.77, 5.6, 13.83], [6.75, 5.89, 13.97], [3.89, 5.89, 13.97], [5.32, 8.66, 14.04], [1.77, 1.79, 14.11], [1.77, 12.53, 14.16], [5.32, 4.86, 14.19], [5.32, 11.92, 14.67], [5.32, 13.68, 14.71], [1.77, 0.28, 15.35], [1.77, 4.67, 15.54], [6.75, 0.47, 15.6], [3.89, 0.47, 15.6], [0.34, 8.34, 15.73], [3.21, 8.34, 15.73], [5.32, 4.14, 15.79], [5.32, 8.53, 15.98], [1.77, 8.91, 16.62], [1.77, 10.67, 16.66], [1.77, 3.95, 17.14], [5.32, 10.06, 17.17], [5.32, 7.02, 17.22], [1.77, 0.15, 17.29], [0.34, 2.92, 17.36], [3.2, 2.92, 17.36], [5.32, 3.21, 17.5], [3.55, 0.77, 17.74], [0.0, 0.77, 17.74], [1.77, 12.11, 17.99], [6.75, 12.4, 18.13], [3.89, 12.4, 18.13], [5.32, 1.39, 18.19], [1.77, 8.29, 18.26], [1.77, 5.26, 18.32], [5.32, 11.36, 18.35], [5.32, 4.65, 18.82], [5.32, 6.41, 18.87], [1.77, 6.79, 19.5], [1.77, 11.18, 19.69], [6.75, 6.98, 19.76], [3.89, 6.98, 19.76], [0.34, 1.06, 19.89], [3.21, 1.06, 19.89], [5.32, 10.64, 19.95], [5.32, 1.26, 20.14], [1.77, 1.63, 20.77], [1.77, 3.4, 20.82], [1.77, 10.46, 21.3], [5.32, 2.79, 21.32], [5.32, 13.53, 21.38], [1.77, 6.66, 21.45], [0.34, 9.43, 21.52], [3.2, 9.43, 21.52], [5.32, 9.72, 21.65], [3.55, 7.27, 21.9], [0.0, 7.27, 21.9], [1.77, 4.83, 22.14], [6.75, 5.12, 22.28], [3.89, 5.12, 22.28], [5.32, 7.89, 22.35], [1.77, 1.02, 22.42], [1.77, 11.75, 22.49], [5.31, 4.08, 22.48], [5.24, 11.16, 22.97], [5.28, 12.93, 23.04], [1.73, 13.3, 23.74], [1.97, 3.53, 23.56], [6.73, 13.42, 23.94], [3.86, 13.52, 23.95], [0.38, 7.91, 23.89], [3.29, 7.74, 24.11], [5.28, 3.26, 24.02], [5.38, 7.89, 24.33], [1.8, 8.41, 24.83], [1.92, 10.16, 25.1], [1.94, 3.16, 25.26], [5.52, 9.47, 25.55], [5.58, 6.73, 25.94], [1.77, 13.25, 25.76], [0.5, 2.15, 25.6], [3.37, 2.21, 25.76], [5.46, 2.4, 25.75], [3.57, 0.13, 26.25], [0.21, 0.33, 26.46], [1.91, 11.46, 26.53], [7.0, 11.29, 27.16], [4.2, 11.8, 26.31], [5.38, 0.73, 26.76], [1.56, 7.69, 26.38], [1.95, 4.73, 26.0], [5.36, 10.6, 26.85], [6.04, 4.19, 26.3], [5.81, 5.6, 27.27], [2.32, 6.12, 27.3], [0.52, 5.73, 28.1], [4.02, 5.36, 27.9], [4.55, 9.73, 28.24], [0.28, 12.92, 46.39], [0.28, 11.19, 45.4], [5.6, 11.2, 44.45], [0.28, 12.92, 43.74], [5.6, 12.91, 42.76], [5.62, 11.19, 41.72], [0.31, 12.91, 41.16], [0.3, 11.19, 40.11], [5.62, 11.19, 39.07], [0.3, 12.91, 38.56], [5.62, 12.91, 37.52], [5.62, 11.19, 36.45], [0.3, 12.91, 35.97], [0.3, 11.19, 34.9], [5.61, 11.18, 33.87], [0.37, 12.89, 33.26], [5.51, 12.79, 32.41], [6.16, 11.13, 31.28], [1.1, 13.15, 30.28], [0.31, 11.39, 29.51], [5.44, 12.24, 28.95], [0.28, 9.47, 46.39], [0.28, 7.75, 45.4], [5.6, 7.75, 44.45], [0.28, 9.47, 43.74], [5.6, 9.47, 42.76], [5.62, 7.75, 41.72], [0.31, 9.47, 41.16], [0.3, 7.75, 40.11], [5.62, 7.74, 39.07], [0.3, 9.47, 38.56], [5.62, 9.47, 37.52], [5.62, 7.75, 36.45], [0.3, 9.47, 35.97], [0.3, 7.75, 34.9], [5.63, 7.74, 33.85], [0.31, 9.45, 33.28], [5.64, 9.44, 32.31], [5.93, 7.79, 31.19], [0.2, 9.44, 29.39], [0.52, 7.52, 29.56], [5.76, 7.23, 28.61], [0.28, 6.03, 46.39], [0.28, 4.3, 45.4], [5.6, 4.3, 44.45], [0.28, 6.03, 43.74], [5.6, 6.02, 42.76], [5.62, 4.3, 41.72], [0.31, 6.02, 41.16], [0.3, 4.3, 40.11], [5.62, 4.3, 39.07], [0.3, 6.02, 38.56], [5.62, 6.02, 37.52], [5.62, 4.3, 36.45], [0.3, 6.02, 35.97], [0.3, 4.3, 34.9], [5.62, 4.59, 33.98], [0.38, 6.06, 33.32], [5.64, 5.95, 32.32], [5.47, 4.16, 31.37], [0.43, 5.77, 30.77], [0.53, 4.11, 29.69], [5.86, 4.08, 28.81], [0.28, 2.58, 46.39], [0.28, 0.86, 45.4], [5.6, 0.86, 44.45], [0.28, 2.58, 43.74], [5.6, 2.58, 42.76], [5.62, 0.85, 41.72], [0.31, 2.58, 41.16], [0.3, 0.85, 40.11], [5.62, 0.85, 39.07], [0.3, 2.58, 38.56], [5.62, 2.58, 37.52], [5.62, 0.85, 36.45], [0.3, 2.58, 35.97], [0.3, 0.85, 34.9], [5.62, 0.74, 33.79], [0.13, 2.63, 33.36], [5.64, 2.24, 32.03], [5.84, 0.45, 31.08], [0.49, 2.44, 30.83], [1.85, 1.13, 29.48], [0.16, 0.96, 28.41], [3.82, 12.92, 46.39], [3.83, 11.19, 45.4], [2.06, 11.2, 44.45], [3.83, 12.92, 43.74], [2.05, 12.91, 42.76], [2.07, 11.19, 41.72], [3.85, 12.91, 41.16], [3.85, 11.19, 40.11], [2.08, 11.19, 39.07], [3.85, 12.91, 38.56], [2.08, 12.91, 37.52], [2.08, 11.19, 36.45], [3.85, 12.91, 35.97], [3.85, 11.19, 34.9], [2.09, 11.11, 33.84], [3.74, 12.94, 33.47], [2.09, 12.87, 32.13], [1.82, 10.97, 31.1], [3.88, 12.47, 31.1], [3.71, 11.19, 29.66], [2.16, 11.34, 28.45], [3.82, 9.47, 46.39], [3.83, 7.75, 45.4], [2.06, 7.75, 44.45], [3.83, 9.47, 43.74], [2.05, 9.47, 42.76], [2.07, 7.75, 41.72], [3.85, 9.47, 41.16], [3.85, 7.75, 40.11], [2.08, 7.74, 39.07], [3.85, 9.47, 38.56], [2.08, 9.47, 37.52], [2.08, 7.75, 36.45], [3.85, 9.47, 35.97], [3.85, 7.75, 34.9], [2.09, 7.8, 33.88], [3.91, 9.47, 33.37], [2.15, 9.46, 32.4], [1.82, 7.82, 31.27], [3.94, 9.49, 30.8], [4.18, 7.8, 29.65], [2.43, 7.5, 28.78], [3.82, 6.03, 46.39], [3.83, 4.3, 45.4], [2.06, 4.3, 44.45], [3.83, 6.03, 43.74], [2.05, 6.02, 42.76], [2.07, 4.3, 41.72], [3.85, 6.02, 41.16], [3.85, 4.3, 40.11], [2.08, 4.3, 39.07], [3.85, 6.02, 38.56], [2.08, 6.02, 37.52], [2.08, 4.3, 36.45], [3.85, 6.02, 35.97], [3.85, 4.3, 34.9], [2.07, 4.27, 33.85], [3.82, 6.09, 33.28], [2.09, 6.02, 32.24], [2.44, 4.2, 31.25], [3.99, 6.1, 30.68], [4.01, 4.14, 29.71], [2.21, 3.25, 28.87], [3.82, 2.58, 46.39], [3.83, 0.86, 45.4], [2.06, 0.86, 44.45], [3.83, 2.58, 43.74], [2.05, 2.58, 42.76], [2.07, 0.85, 41.72], [3.85, 2.58, 41.16], [3.85, 0.85, 40.11], [2.08, 0.85, 39.07], [3.85, 2.58, 38.56], [2.08, 2.58, 37.52], [2.08, 0.85, 36.45], [3.85, 2.58, 35.97], [3.85, 0.85, 34.9], [2.05, 1.03, 33.93], [3.97, 2.6, 33.24], [1.99, 2.59, 32.48], [2.58, 0.99, 31.42], [4.53, 2.2, 30.02], [5.29, 0.57, 28.98], [3.31, 0.32, 28.4]], "largest_force_eV_per_A": 0.068}, "notes_on_the_results": {"warnings": ["Zn₃Mo₂O₉'s bare levels, and so the dipole, are those of its partly filled plane, and may be far from a real surface's. So may the line-up, where the crystals hardly bond.", "In the slab of HfO₂, the elements' potentials have shifted from the bulk's by amounts that differ by 0.32 eV, and their mean places its edges.", "The joined cell has rearranged, moving an atom of O in HfO₂ by 1.7 Å, and another search could end elsewhere."]}, "run_times": ["structure search with the learned potential PET-MAD and D3 (308 atoms): 1,140 s on 16 vCPUs (AMD EPYC).", "r²SCAN+rVV10 potentials and edges of a bulk crystal in our DFT code, 2 runs (6 to 28 atoms): 4 to 9 s each on 16 vCPUs (AMD EPYC).", "HSE06 band edges of a bulk crystal in our DFT code (28 atoms): 12 s on 60 vCPUs (AMD EPYC).", "HSE06 band edges of a bulk crystal in our DFT code (6 atoms): 7 s on 16 vCPUs (AMD EPYC).", "r²SCAN+rVV10 relaxation of a slab in our DFT code, 3 runs (140 to 308 atoms): 158 to 988 s each on 16 vCPUs (AMD EPYC).", "r²SCAN+rVV10 single point of a slab in our DFT code (308 atoms): 436 s on 60 vCPUs (AMD EPYC).", "r²SCAN+rVV10 single point of a slab in our DFT code, 2 runs (140 to 168 atoms): 156 to 233 s each on 16 vCPUs (AMD EPYC)."]}